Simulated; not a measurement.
{"formula": "Ca4Pd3", "space_group": "C2/c", "property": "plasma frequency and Fermi velocity", "method": {"name": "r²SCAN", "program": "Our DFT code and BoltzTraP2 26.3.1", "known_error": "In our tests on 28 metals, its plasma frequencies missed the measured ones by 13% in the median and were mostly too high, most of all in the magnets Fe and FeSn, at 1.7 and 2.6 times the measured."}, "notes": ["BoltzTraP2 interpolated the bands from 3441 irreducible k-points. The sums over the Fermi surface are at 300 K, without spin–orbit coupling. The plasma frequency is Drude's, unscreened. All electrons are taken to have one mean free path λ, which isn't calculated. Correlations that make electrons heavier are left out."], "structure": {"cell": {"a": 9.154, "b": 7.235, "c": 10.86, "beta": 96.89}, "sites": [["Ca", "8f", 0.04, 0.2415, 0.4796], ["Ca", "8f", 0.2101, 0.3932, 0.7846], ["Pd", "4e", 0, 0.9346, 0.25], ["Pd", "8f", 0.2398, 0.0675, 0.9452]], "relaxed_in": "r²SCAN", "starting_structure": "a guess, made by putting other elements into another crystal's structure, and relaxing or resizing it with learned potentials"}, "values": {"plasma_frequency_eV": 3.08, "rms_fermi_velocity_1e5_m_per_s": 4.47, "resistivity_times_mean_free_path_1e-16_ohm_m2": 25.2, "lowest_plasma_frequency_eV": 2.66, "highest_plasma_frequency_eV": 3.64, "resistivity_times_mean_free_path_along_best_axis_1e-16_ohm_m2": 17.9, "resistivity_times_mean_free_path_along_worst_axis_1e-16_ohm_m2": 33.1}, "ground_state": {"method": "r²SCAN", "program": "our DFT code", "energy_above_hull_meV_per_atom": 6, "magnetic_order": "none"}, "notes_on_the_results": {"notes": ["The plasma frequency is 3.64 eV at 5° from [101], 2.84 along b and 2.66 at 4° from [10−1], with a root mean square of 3.08. On their own k-mesh, these sums have 0.46 states per eV and atom at the Fermi level.", "The resistivity times λ is 17.9 × 10⁻¹⁶ Ω m² at 4° from [101], 30.5 along b and 33.1 at 6° from [10−1], with a harmonic mean of 25.2.", "The remaining notes are on the crystal's structure and ground state.", "An estimate puts this formula's other structure higher. It rests on a stored DFT result in ABINIT's r²SCAN, shifted by a fit to the scale of our DFT code's r²SCAN. Only the shift depends on a structure that a learned potential relaxed."]}, "run_times": {"this_property": ["Our DFT code, r²SCAN single point with band energies, 13 runs (14 atoms, 147 k-points): from 18 s (bands at 70 k-points) to 54 s (bands at 447 k-points) on 16 vCPUs (AMD EPYC), summing to 7.7 min.", "BoltzTraP2, band interpolation and Boltzmann transport, 4 runs (14 atoms, 8 bands): from 2 s (70 irreducible k-points) to 10 s (1,248 irreducible k-points) on 4 vCPUs (AMD EPYC), summing to 19 s.", "BoltzTraP2, band interpolation and Boltzmann transport (14 atoms, 8 bands, 3,441 irreducible k-points): 34 s on 32 vCPUs (AMD EPYC).", "Together these used 2.4 vCPU-hours."]}}